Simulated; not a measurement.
{"material": "P4/mmm BaNb₄O₆(100) on Pnnm FeP₂(101)", "family": "metals on semiconductors and insulators", "design": {"substrate": "FeP2", "film": "BaNb4O6", "fit": 1}, "method": "One abrupt interface between two stoichiometric slabs in vacuum, at 0 K, with the film strained to the substrate. Indices are on the axes of each space group's standard setting. Each crystal was relaxed beforehand in r²SCAN+rVV10 in VASP. The learned potential PET-MAD ranked its faces and endings, and with D3 chose the arrangement, and but for magnetic metals and some other magnets set the film's thinning and inner displacements and each slab's far face, which DFT holds as they are. r²SCAN+rVV10 in our DFT code (PAW, 480 eV, dipole correction) relaxed up to 6 Å on each side of the interface, and the same atoms of each slab alone, for up to three pairs of endings. The values are those of the pair with the highest work of separation less the cost of its two cuts, which is the potential's less what the bare slabs gain in DFT. Band edges are those of the unstrained bulk crystals in HSE06, plus any spin–orbit shift from r²SCAN in VASP, lined up by the atoms' potentials in each slab's middle, and followed to the interface along any field there.", "check_against_measurements": {"summary": "The barriers were compared with published measurements on 249 pairs, whatever face was measured and with a pair's two barriers related by its measured gap, and were 0.45 eV off for electrons and 0.53 for holes (root mean square), with the largest misses on wide gaps. Their differences between two substrates under one metal beat predicting none, though for electrons only narrowly without the gaps of over 5 eV, but those between two metals on one substrate didn't: they were 0.44 eV off against 0.38, though 70% of those measured at 0.2 eV or more had the right sign. The works were compared with those of 62 pairs, mostly from liquid drops on ceramics or glass and then raised by 28% (the median by which the solid metals' calculated surface energies exceed their liquids' measured surface tensions), and were 0.76 J/m² too high on average, most of all on nitrides, SiC and diamond, and their differences were worse than predicting none (1.04 against 0.54 J/m²). The dipole is unchecked. Where two metals' barriers were calculated to differ by 0.65 eV or more, the measured difference was typically a third of that, so a ranking of metals is the calculation's, and may not hold in real contacts. The 25 electron barriers that were calculated at 0.6 eV or less, with 1.5 eV or more for holes, were 0.5 eV too low on average. About a fifth of the library was added after this comparison: most of its magnets, ordered alloys and semimetals, every crystal of over 24 atoms, and those with Pr, Nd or a noble gas. Eleven electron barriers with those metals, seven of them Cr's, were then 0.77 eV off, or 0.43 without Cr on BN, which was 2.2 eV too low. Three more were stopped unfinished.", "properties": {"electron barrier": {"bar": "missed, with an error in a change of substrate of 0.63 eV, against a bar of 0.40 and 1.31 for predicting no change", "least_change_taken_as_resolved": "0.65 eV"}, "hole barrier": {"bar": "missed, with an error in a change of substrate of 0.80 eV, against a bar of 0.40 and 1.71 for predicting no change", "least_change_taken_as_resolved": "0.8 eV"}}, "failed": {"a barrier's change between two metals on one substrate": "an error of 0.44 eV, against a bar of 0.40 and 0.38 for predicting no change", "work of separation": "an error in a change of 1.04 J/m², against a bar of 0.45 and 0.54 for predicting no change"}}, "known_limit": "Against measurements of liquid metals on crystals with a gap, this method's works of separation did worse than predicting no change. They are those of ideal, clean faces, and can be many times the measured ones, above all on diamond, SiC and nitrides.", "warnings": ["Nothing tests how far the two crystals would react in time, or whether this interface could be grown. Other faces, endings or oxygen contents can give very different values."], "caution": "Some of these results are doubtful; see the notes after them.", "substrate": {"formula": "FeP2", "space_group": "Pnnm", "lattice_lengths_A": [4.918, 5.621, 2.711], "face": "(101)", "cells_in_the_ending": 1, "outer_planes_before_relaxing": "P₂, Fe₂ at 0.4 Å, P₂ at 0.8 Å, P₂ at 2.4 Å", "on_the_relaxed_bare_face": "each element's outermost atom lies at a depth of 0.0 Å for P and 0.3 Å for Fe", "hse06_gap_eV": 1.61, "r2scan_rvv10_gap_without_spin_orbit_coupling_eV": 0.68, "spin_orbit_coupling_included": false, "bare_ionisation_energy_eV": 5.75, "bare_electron_affinity_eV": 4.14}, "film": {"formula": "BaNb4O6", "space_group": "P4/mmm", "lattice_lengths_A": [4.181, 4.181, 8.195], "face": "(100)", "cells_in_the_ending": 1, "outer_planes_before_relaxing": "Nb₃O₃, BaNbO₃ at 2.1 Å", "on_the_relaxed_bare_face": "each element's outermost atom lies at a depth of 0.0 Å for O, 0.5 Å for Nb and 2.6 Å for Ba", "note": "The lattice lengths are the unstrained crystal's, and the bare levels the strained film's.", "bare_work_function_eV": 3.33}, "fit": "2 cells of BaNb₄O₆(100) on 2 of FeP₂(101), with [010] along [11-1], in 63.1 Å² and 186 atoms; the film is strained by −3.0% and −5.0% in the plane and +2.1% along its normal", "values": {"electron_barrier_eV": 0.92, "hole_barrier_eV": 0.7, "work_of_separation_J_per_m2": 3.19, "shortest_distance_across_A": 2.44, "interface_dipole_eV": -1.73}, "standard_errors": {}, "definitions": {"electron_barrier_eV": "The substrate's conduction edge less the Fermi level.", "hole_barrier_eV": "The Fermi level less the substrate's valence edge.", "work_of_separation_J_per_m2": "The energy to part the interface into two relaxed slabs, with the film still strained.", "shortest_distance_across_A": "The shortest distance between an atom of the substrate and one of the film.", "interface_dipole_eV": "How far joining raises the film's levels against the substrate's, from where a common vacuum level puts them."}, "search": ["the learned potential PET-MAD, with D3's dispersion, relaxed 32 placings of 2 pairs of endings, and has a work of separation of 2.95 J/m² for this one", "FeP₂ ends, before relaxing and in one cell of its face, in P₂, Fe₂ at 0.4 Å, P₂ at 0.8 Å, P₂ at 2.4 Å", "BaNb₄O₆ ends, before relaxing and in one cell of its face, in Nb₃O₃, BaNbO₃ at 2.1 Å"], "other_endings": [], "bonding": "shortest distance across 2.44 Å (Nb–P, the film's atom first); contacts within 1.17 times their covalent radii and 0.7 Å of both atoms' shortest: Nb–P 20.6 per nm² at 2.44–3.06 Å, Nb–Fe 9.5 per nm² at 2.44–3.19 Å", "structure": {"cell_A": [[5.616, 5.621, 0.0], [-5.616, 5.621, 0.0], [0.0, 0.0, 48.0]], "symbols": "P P Fe Fe P P P P Fe Fe P P P P Fe Fe P P P P Fe Fe P P P P Fe Fe P P P P Fe Fe P P P P Fe Fe P P P P Fe Fe P P P P Fe Fe P P P P Fe Fe P P P P Fe Fe P P P P Fe Fe P P P P Fe Fe P P P P Fe Fe P P P P Fe Fe P P P P Fe Fe P P P P Fe Fe P P P P Fe Fe P P P P Fe Fe P P P P Fe Fe P P Ba Nb O O O Nb Nb Nb O O O Ba Nb O O O Nb Nb Nb O O O Ba Nb O O O Nb Nb Nb O O O Ba Nb O O O Nb Nb Nb O O O Ba Nb O O O Nb Nb Nb O O O Ba Nb O O O Nb Nb Nb O O O", "substrate_atoms": 120, "positions_from_the_learned_potential_A": [[-0.22, 9.22, 6.51], [2.59, 4.85, 6.51], [-5.03, 5.57, 6.86], [-2.22, 8.49, 6.86], [1.34, 2.06, 7.0], [-1.47, 6.38, 7.0], [-1.5, 9.16, 8.75], [1.31, 4.9, 8.75], [-0.78, 5.63, 9.16], [2.03, 2.8, 9.16], [-0.02, 7.69, 9.54], [-2.82, 6.37, 9.54], [2.81, 3.55, 11.1], [-0.0, 10.51, 11.1], [-2.07, 5.62, 11.5], [0.74, 2.81, 11.5], [-1.34, 7.7, 11.91], [-4.14, 6.36, 11.91], [1.5, 3.55, 13.47], [4.31, 4.89, 13.47], [-3.38, 5.62, 13.88], [-0.57, 8.43, 13.88], [-2.64, 7.7, 14.28], [0.16, 0.73, 14.28], [0.19, 3.55, 15.85], [3.0, 4.89, 15.85], [-4.69, 5.62, 16.25], [-1.88, 8.43, 16.25], [1.66, 2.08, 16.66], [-1.15, 6.36, 16.66], [-1.12, 9.17, 18.22], [1.69, 4.89, 18.22], [-0.38, 5.62, 18.63], [2.43, 2.81, 18.63], [0.35, 2.08, 19.03], [-2.45, 6.36, 19.03], [3.19, 3.55, 20.59], [0.38, 4.89, 20.59], [-1.69, 5.62, 21.0], [1.12, 2.81, 21.0], [-0.95, 7.7, 21.41], [-3.76, 6.36, 21.41], [1.88, 3.55, 22.97], [4.69, 4.89, 22.97], [-3.0, 5.62, 23.37], [-0.19, 8.43, 23.37], [-2.25, 7.7, 23.77], [0.55, 0.73, 23.78], [0.58, 3.55, 25.31], [3.42, 4.89, 25.31], [-4.28, 5.6, 25.73], [-1.46, 8.44, 25.72], [-3.53, 7.7, 26.07], [-0.74, 6.35, 26.1], [-0.77, 9.16, 27.84], [2.01, 4.82, 27.7], [5.57, 5.64, 28.08], [2.77, 2.8, 28.02], [0.77, 2.05, 28.37], [-2.1, 6.36, 28.39], [-0.22, 3.59, 6.51], [-3.03, 4.85, 6.51], [0.58, 5.57, 6.86], [-2.22, 2.87, 6.86], [1.34, 7.68, 7.0], [4.14, 6.38, 7.0], [-1.5, 3.54, 8.75], [-4.31, 4.9, 8.75], [4.84, 5.63, 9.16], [2.03, 8.43, 9.16], [-0.02, 2.06, 9.54], [2.79, 6.37, 9.54], [-2.81, 3.55, 11.1], [-0.0, 4.89, 11.1], [3.54, 5.62, 11.5], [0.74, 8.43, 11.5], [-1.34, 2.08, 11.91], [1.47, 6.36, 11.91], [1.5, 9.17, 13.47], [-1.31, 4.89, 13.47], [2.24, 5.62, 13.88], [-0.57, 2.81, 13.88], [2.97, 7.7, 14.28], [0.16, 6.36, 14.28], [0.19, 9.17, 15.85], [-2.62, 4.89, 15.85], [0.93, 5.62, 16.25], [-1.88, 2.81, 16.25], [1.66, 7.7, 16.66], [4.47, 6.36, 16.66], [-1.12, 3.55, 18.22], [-3.93, 4.89, 18.22], [5.23, 5.62, 18.63], [2.43, 8.43, 18.63], [0.35, 7.7, 19.03], [3.16, 6.36, 19.03], [-2.43, 3.55, 20.59], [0.38, 10.51, 20.59], [3.93, 5.62, 21.0], [1.12, 8.43, 21.0], [-0.95, 2.08, 21.41], [1.85, 6.36, 21.41], [1.88, 9.17, 22.97], [-0.93, 4.89, 22.97], [2.62, 5.62, 23.37], [-0.19, 2.81, 23.37], [3.36, 7.71, 23.8], [0.55, 6.35, 23.78], [0.6, 9.16, 25.33], [-2.22, 4.87, 25.33], [1.35, 5.61, 25.72], [-1.47, 2.81, 25.75], [2.07, 7.69, 26.16], [4.88, 6.36, 26.14], [-0.77, 3.56, 27.95], [-3.62, 4.83, 27.81], [-0.01, 5.63, 28.01], [2.81, 8.37, 28.1], [0.73, 7.66, 28.36], [3.5, 6.32, 28.72], [-0.68, 7.81, 41.43], [0.72, 3.59, 41.37], [2.12, 5.0, 41.49], [-3.43, 7.74, 41.42], [-0.75, 5.06, 41.42], [2.13, 5.0, 39.39], [2.1, 2.21, 39.38], [-0.66, 4.97, 39.37], [-2.09, 6.4, 39.41], [-2.01, 9.13, 39.28], [0.65, 6.48, 39.28], [-0.68, 7.81, 37.18], [0.72, 3.59, 37.14], [2.12, 5.0, 37.19], [-3.43, 7.74, 37.18], [-0.74, 5.06, 37.18], [2.13, 5.0, 35.01], [2.12, 2.19, 35.03], [-0.68, 4.99, 35.06], [-2.09, 6.4, 35.11], [-2.01, 9.14, 35.08], [0.65, 6.47, 35.08], [-0.65, 7.85, 32.88], [0.72, 3.61, 32.88], [2.13, 4.98, 32.91], [2.14, 2.18, 33.02], [-0.69, 5.0, 33.08], [1.98, 4.84, 30.25], [-3.3, 7.61, 30.42], [-0.91, 5.21, 30.3], [-2.05, 6.41, 31.36], [3.51, 3.58, 30.89], [0.67, 6.26, 30.99], [-3.49, 4.99, 41.43], [3.53, 6.4, 41.37], [-0.68, 2.18, 41.49], [-0.62, 10.55, 41.42], [2.06, 7.87, 41.42], [-0.68, 2.19, 39.39], [4.91, 5.02, 39.38], [2.15, 7.78, 39.37], [0.72, 9.21, 39.41], [-4.82, 6.32, 39.28], [-2.16, 3.67, 39.28], [-3.49, 4.99, 37.18], [3.53, 6.4, 37.14], [-0.69, 2.19, 37.19], [-0.62, 10.55, 37.18], [2.07, 7.87, 37.18], [-0.69, 2.18, 35.0], [4.92, 5.01, 35.02], [2.14, 7.79, 35.01], [0.72, 9.21, 35.08], [-4.82, 6.33, 35.08], [-2.16, 3.66, 35.08], [-3.51, 4.96, 32.88], [3.53, 6.38, 32.91], [-0.7, 2.2, 32.87], [-0.64, 10.57, 32.97], [2.08, 7.84, 32.92], [-0.59, 2.35, 30.46], [-0.62, 10.6, 30.42], [2.03, 7.82, 30.5], [0.7, 9.22, 30.89], [0.71, 0.79, 31.03], [-2.11, 3.67, 30.94]], "relaxed_positions_A": [[-0.22, 9.22, 6.51], [2.59, 4.85, 6.51], [-5.03, 5.57, 6.86], [-2.22, 8.49, 6.86], [1.34, 2.06, 7.0], [-1.47, 6.38, 7.0], [-1.5, 9.16, 8.75], [1.31, 4.9, 8.75], [-0.78, 5.63, 9.16], [2.03, 2.8, 9.16], [-0.02, 7.69, 9.54], [-2.82, 6.37, 9.54], [2.81, 3.55, 11.1], [-0.0, 10.51, 11.1], [-2.07, 5.62, 11.5], [0.74, 2.81, 11.5], [-1.34, 7.7, 11.91], [-4.14, 6.36, 11.91], [1.5, 3.55, 13.47], [4.31, 4.89, 13.47], [-3.38, 5.62, 13.88], [-0.57, 8.43, 13.88], [-2.64, 7.7, 14.28], [0.16, 0.73, 14.28], [0.19, 3.55, 15.85], [3.0, 4.89, 15.85], [-4.69, 5.62, 16.25], [-1.88, 8.43, 16.25], [1.66, 2.08, 16.66], [-1.15, 6.36, 16.66], [-1.12, 9.17, 18.22], [1.69, 4.89, 18.22], [-0.38, 5.62, 18.63], [2.43, 2.81, 18.63], [0.35, 2.08, 19.03], [-2.45, 6.36, 19.03], [3.19, 3.55, 20.59], [0.38, 4.89, 20.59], [-1.69, 5.62, 21.0], [1.12, 2.81, 21.0], [-0.95, 7.7, 21.41], [-3.76, 6.36, 21.41], [1.88, 3.55, 22.97], [4.69, 4.89, 22.97], [-3.0, 5.62, 23.37], [-0.19, 8.43, 23.37], [-2.25, 7.7, 23.77], [0.55, 0.73, 23.79], [0.57, 3.55, 25.31], [3.39, 4.89, 25.34], [-4.31, 5.61, 25.76], [-1.49, 8.45, 25.74], [-3.55, 7.69, 26.06], [-0.76, 6.36, 26.11], [-0.82, 9.18, 27.83], [1.94, 4.83, 27.74], [5.53, 5.68, 28.19], [2.73, 2.82, 28.03], [0.73, 2.09, 28.34], [-2.14, 6.37, 28.41], [-0.22, 3.59, 6.51], [-3.03, 4.85, 6.51], [0.58, 5.57, 6.86], [-2.22, 2.87, 6.86], [1.34, 7.68, 7.0], [4.14, 6.38, 7.0], [-1.5, 3.54, 8.75], [-4.31, 4.9, 8.75], [4.84, 5.63, 9.16], [2.03, 8.43, 9.16], [-0.02, 2.06, 9.54], [2.79, 6.37, 9.54], [-2.81, 3.55, 11.1], [-0.0, 4.89, 11.1], [3.54, 5.62, 11.5], [0.74, 8.43, 11.5], [-1.34, 2.08, 11.91], [1.47, 6.36, 11.91], [1.5, 9.17, 13.47], [-1.31, 4.89, 13.47], [2.24, 5.62, 13.88], [-0.57, 2.81, 13.88], [2.97, 7.7, 14.28], [0.16, 6.36, 14.28], [0.19, 9.17, 15.85], [-2.62, 4.89, 15.85], [0.93, 5.62, 16.25], [-1.88, 2.81, 16.25], [1.66, 7.7, 16.66], [4.47, 6.36, 16.66], [-1.12, 3.55, 18.22], [-3.93, 4.89, 18.22], [5.23, 5.62, 18.63], [2.43, 8.43, 18.63], [0.35, 7.7, 19.03], [3.16, 6.36, 19.03], [-2.43, 3.55, 20.59], [0.38, 10.51, 20.59], [3.93, 5.62, 21.0], [1.12, 8.43, 21.0], [-0.95, 2.08, 21.41], [1.85, 6.36, 21.41], [1.88, 9.17, 22.97], [-0.93, 4.89, 22.97], [2.62, 5.62, 23.37], [-0.19, 2.81, 23.37], [3.36, 7.7, 23.8], [0.55, 6.36, 23.78], [0.57, 9.16, 25.36], [-2.25, 4.88, 25.35], [1.32, 5.61, 25.75], [-1.48, 2.81, 25.76], [2.06, 7.69, 26.18], [4.85, 6.36, 26.16], [-0.85, 3.59, 27.85], [-3.67, 4.84, 27.87], [-0.07, 5.64, 28.09], [2.77, 8.38, 28.15], [0.67, 7.68, 28.48], [3.43, 6.34, 28.79], [-0.67, 7.87, 41.53], [0.73, 3.66, 41.47], [2.14, 5.06, 41.59], [-3.41, 7.81, 41.52], [-0.74, 5.13, 41.52], [2.14, 5.07, 39.49], [2.11, 2.28, 39.48], [-0.64, 5.04, 39.47], [-2.07, 6.47, 39.51], [-2.0, 9.2, 39.38], [0.66, 6.54, 39.38], [-0.67, 7.87, 37.28], [0.73, 3.65, 37.24], [2.13, 5.07, 37.3], [-3.42, 7.81, 37.28], [-0.73, 5.13, 37.28], [2.15, 5.07, 35.12], [2.12, 2.27, 35.16], [-0.65, 5.04, 35.16], [-2.07, 6.47, 35.21], [-2.0, 9.21, 35.18], [0.67, 6.54, 35.17], [-0.65, 7.91, 32.99], [0.73, 3.66, 32.95], [2.15, 5.04, 32.96], [2.13, 2.26, 33.16], [-0.67, 5.05, 33.17], [1.99, 4.91, 30.32], [-3.27, 7.66, 30.39], [-0.94, 5.33, 30.37], [-2.04, 6.52, 31.41], [3.52, 3.62, 30.93], [0.66, 6.31, 31.07], [-3.48, 5.06, 41.53], [3.54, 6.47, 41.47], [-0.67, 2.25, 41.59], [-0.61, 10.62, 41.52], [2.07, 7.94, 41.52], [-0.67, 2.25, 39.49], [4.92, 5.09, 39.48], [2.16, 7.85, 39.47], [0.73, 9.28, 39.51], [-4.81, 6.39, 39.38], [-2.15, 3.73, 39.38], [-3.48, 5.06, 37.28], [3.54, 6.47, 37.24], [-0.68, 2.25, 37.3], [-0.61, 10.62, 37.28], [2.08, 7.94, 37.28], [-0.68, 2.24, 35.11], [4.93, 5.09, 35.09], [2.16, 7.85, 35.07], [0.74, 9.28, 35.13], [-4.81, 6.39, 35.17], [-2.15, 3.73, 35.17], [-3.48, 5.04, 32.97], [3.55, 6.45, 32.96], [-0.68, 2.26, 32.93], [-0.61, 10.64, 33.07], [2.09, 7.91, 33.02], [-0.62, 2.29, 30.39], [-0.58, 10.65, 30.5], [1.98, 7.89, 30.53], [0.74, 9.32, 31.04], [0.76, 0.88, 31.08], [-2.0, 3.72, 30.93]], "largest_force_eV_per_A": 0.07}, "notes_on_the_results": {"warnings": ["Alone, the slab of FeP₂ has states deep in its gap, as a face that isn't fully reconstructed does. Its bare levels, the dipole and the work may therefore be far from a real surface's, and so may the line-up where the crystals hardly bond."]}, "run_times": ["structure search with the learned potential PET-MAD and D3 (186 atoms): 354 s on 16 vCPUs (AMD EPYC).", "r²SCAN+rVV10 potentials and edges of a bulk crystal in our DFT code (6 atoms): 7 s on 16 vCPUs (AMD EPYC).", "HSE06 band edges of a bulk crystal in our DFT code (6 atoms): 6 s on 16 vCPUs (AMD EPYC).", "r²SCAN+rVV10 relaxation of a slab in our DFT code, 3 runs (66 to 186 atoms): 73 to 602 s each on 16 vCPUs (AMD EPYC, Intel Xeon).", "r²SCAN+rVV10 single point of a slab in our DFT code, 3 runs (66 to 186 atoms): 60 to 480 s each on 16 vCPUs (AMD EPYC, Intel Xeon)."]}